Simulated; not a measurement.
{"material": "F-43m CdS(110) on Pbcn MgTe₂O₅(001)", "family": "junctions of semiconductors and insulators", "design": {"substrate": "MgTe2O5", "film": "CdS F-43m", "fit": 1}, "method": "One abrupt interface between two stoichiometric slabs in vacuum, at 0 K, with the film strained to the substrate. Indices are on the axes of each space group's standard setting. Each crystal was relaxed beforehand in r²SCAN+rVV10 in VASP. The learned potential PET-MAD ranked its faces and endings, and with D3 chose the arrangement, and but for magnetic metals and some other magnets set the film's thinning and inner displacements and each slab's far face, which DFT holds as they are. r²SCAN+rVV10 in our DFT code (PAW, 480 eV, dipole correction) relaxed up to 6 Å on each side of the interface, and the same atoms of each slab alone, for up to three pairs of endings. The values are those of the pair with the highest work of separation less the cost of its two cuts, which is the potential's less what the bare slabs gain in DFT. Band edges are those of the unstrained bulk crystals in HSE06, plus any spin–orbit shift from r²SCAN in VASP, lined up by the atoms' potentials in each slab's middle, and followed to the interface along any field there.", "check_against_measurements": {"summary": "The valence offsets were compared with published measurements on 103 pairs, whatever face was measured, and the conduction offsets on 40, many of them derived from measured gaps. They were 0.91 and 0.93 eV off (root mean square). Half of the valence offsets were within 0.38 eV, but 19 missed by over 1 eV, and the worst by 3.9 eV. Sorted afterwards, those with a face that is said to be made neutral by a partly filled plane, or with a warning of a field, did no better than predicting no change, and those with a gap of over 6 eV were about 1.2 eV off. The work and the dipole are unchecked. About a fifth of the library was added after this comparison: most of its magnets, ordered alloys and semimetals, every crystal of over 24 atoms, and those with Pr, Nd or a noble gas.", "properties": {"valence offset": {"bar": "missed, with a mean error in a change of 0.92 eV, against a bar of 0.35 and 1.76 for predicting no change", "least_change_taken_as_resolved": "0.95 eV"}, "conduction offset": {"bar": "missed, with a mean error in a change of 0.70 eV, against a bar of 0.35 and 1.42 for predicting no change", "least_change_taken_as_resolved": "0.95 eV"}}}, "known_limit": "Our DFT code often warns that a k-mesh, which is shifted off Γ, lacks the crystal's symmetry. For 107 bulk crystals with that warning, the HSE06 gaps were within 0.1 eV of VASP's. Its effect on the slabs is untested.", "warnings": ["Only those faces of MgTe₂O₅ that have small cells were tried, so it may have one of lower energy.", "Nothing tests how far the two crystals would react in time, or whether this interface could be grown. Other faces, endings or oxygen contents can give very different values."], "caution": "Some of these results are doubtful; see the notes after them.", "substrate": {"formula": "MgTe2O5", "space_group": "Pbcn", "lattice_lengths_A": [7.217, 10.587, 5.939], "face": "(001)", "cells_in_the_ending": 1, "outer_planes_before_relaxing": "Te₂O₂, O₂ at 1.1 Å, Mg₂O₂ at 1.5 Å, O₂ at 1.8 Å (the cut goes through a plane of Te₄O₂, and leaves it partly filled, with Te₂O₂)", "on_the_relaxed_bare_face": "each element's outermost atom lies at a depth of 0.0 Å for Te, 0.4 Å for O and 1.5 Å for Mg", "hse06_gap_eV": 3.27, "r2scan_rvv10_gap_without_spin_orbit_coupling_eV": 2.68, "spin_orbit_coupling_included": true, "bare_ionisation_energy_eV": 5.12, "bare_electron_affinity_eV": 1.85}, "film": {"formula": "CdS", "space_group": "F-43m", "lattice_lengths_A": [5.862, 5.862, 5.862], "face": "(110)", "cells_in_the_ending": 1, "outer_planes_before_relaxing": "CdS, CdS at 2.1 Å", "on_the_relaxed_bare_face": "each element's outermost atom lies at a depth of 0.0 Å for S and 0.6 Å for Cd", "note": "The lattice lengths are the unstrained crystal's, and the bare levels the strained film's.", "hse06_gap_eV": 2.11, "r2scan_rvv10_gap_without_spin_orbit_coupling_eV": 1.5, "spin_orbit_coupling_included": true, "bare_ionisation_energy_eV": 6.67, "bare_electron_affinity_eV": 4.56}, "fit": "3 cells of CdS(110) on 1 of MgTe₂O₅(001), with [1-1-2] along [100], in 76.4 Å² and 178 atoms; the film is strained by +4.3% and +0.5% in the plane and −2.4% along its normal", "values": {"valence_offset_eV": -0.61, "conduction_offset_eV": -1.77, "work_of_separation_J_per_m2": 0.33, "shortest_distance_across_A": 2.37, "interface_dipole_eV": 0.94, "alignment": "staggered (type II), with the lower conduction edge in CdS and the higher valence edge in MgTe₂O₅"}, "standard_errors": {}, "definitions": {"valence_offset_eV": "The film's valence edge less the substrate's.", "conduction_offset_eV": "The film's conduction edge less the substrate's.", "work_of_separation_J_per_m2": "The energy to part the interface into two relaxed slabs, with the film still strained.", "shortest_distance_across_A": "The shortest distance between an atom of the substrate and one of the film.", "interface_dipole_eV": "How far joining raises the film's levels against the substrate's, from where a common vacuum level puts them."}, "search": ["the learned potential PET-MAD, with D3's dispersion, relaxed 32 placings, and has a work of separation of 0.35 J/m² for this one", "MgTe₂O₅ ends, before relaxing and in one cell of its face, in Te₂O₂, O₂ at 1.1 Å, Mg₂O₂ at 1.5 Å, O₂ at 1.8 Å (the cut goes through a plane of Te₄O₂, and leaves it partly filled, with Te₂O₂)", "CdS ends, before relaxing and in one cell of its face, in CdS, CdS at 2.1 Å"], "other_endings": [], "bonding": "shortest distance across 2.37 Å (Cd–O, the film's atom first); contacts within 1.17 times their covalent radii and 0.7 Å of both atoms' shortest: Cd–O 1.3 per nm² at 2.37 Å", "structure": {"cell_A": [[7.217, 0.0, 0.0], [0.0, 10.587, 0.0], [0.0, 0.0, 56.0]], "symbols": "Te Te O O O O Mg Mg O O O O O O Te Te Te Te O O O O Mg Mg O O O O O O Te Te Te Te O O O O Mg Mg O O O O O O Te Te Te Te O O O O Mg Mg O O O O O O Te Te Te Te O O O O Mg Mg O O O O O O Te Te Te Te O O O O Mg Mg O O O O O O Te Te Te Te O O O O Mg Mg O O O O O O Te Te Cd S Cd S Cd S Cd S Cd S Cd S Cd S Cd S Cd S Cd S Cd S Cd S Cd S Cd S Cd S Cd S Cd S Cd S Cd S Cd S Cd S Cd S Cd S Cd S Cd S Cd S Cd S Cd S Cd S Cd S Cd S Cd S Cd S", "substrate_atoms": 112, "positions_from_the_learned_potential_A": [[4.75, 9.12, 6.65], [6.07, 3.82, 6.65], [6.33, 9.99, 6.99], [4.5, 4.7, 6.99], [4.92, 7.53, 7.64], [5.9, 2.23, 7.64], [0.07, 0.66, 8.18], [3.53, 5.96, 8.18], [0.08, 4.67, 7.86], [3.53, 9.96, 7.86], [1.46, 2.1, 8.39], [2.14, 7.39, 8.4], [2.52, 4.59, 9.23], [1.08, 9.88, 9.23], [0.97, 3.57, 9.41], [2.63, 8.86, 9.41], [6.29, 6.94, 9.5], [4.53, 1.65, 9.5], [4.69, 6.04, 9.84], [6.14, 0.74, 9.84], [5.9, 8.44, 10.58], [4.93, 3.15, 10.57], [0.02, 9.98, 10.99], [3.59, 4.69, 10.99], [0.02, 5.95, 10.96], [3.59, 0.65, 10.96], [2.18, 3.14, 11.38], [1.42, 8.43, 11.38], [1.07, 0.7, 12.17], [2.53, 5.99, 12.17], [2.65, 1.64, 12.43], [0.96, 6.93, 12.43], [4.57, 8.95, 12.5], [6.26, 3.65, 12.5], [6.14, 9.89, 12.76], [4.68, 4.6, 12.76], [4.99, 7.46, 13.55], [5.84, 2.17, 13.55], [0.0, 0.6, 13.95], [3.61, 5.89, 13.95], [0.0, 4.64, 13.95], [3.61, 9.94, 13.95], [1.38, 2.17, 14.34], [2.23, 7.46, 14.34], [2.53, 4.6, 15.14], [1.07, 9.89, 15.14], [0.96, 3.65, 15.4], [2.65, 8.95, 15.4], [6.26, 6.93, 15.47], [4.57, 1.64, 15.47], [4.68, 5.99, 15.73], [6.14, 0.7, 15.73], [5.84, 8.42, 16.52], [4.99, 3.13, 16.52], [0.0, 9.99, 16.92], [3.61, 4.7, 16.92], [0.0, 5.94, 16.92], [3.61, 0.65, 16.92], [2.23, 3.13, 17.31], [1.38, 8.42, 17.31], [1.07, 0.7, 18.11], [2.53, 5.99, 18.11], [2.65, 1.64, 18.37], [0.96, 6.93, 18.37], [4.57, 8.95, 18.44], [6.26, 3.65, 18.44], [6.14, 9.89, 18.7], [4.68, 4.6, 18.7], [4.99, 7.46, 19.49], [5.84, 2.17, 19.49], [0.0, 0.6, 19.89], [3.61, 5.89, 19.89], [0.0, 4.64, 19.89], [3.61, 9.94, 19.89], [1.38, 2.17, 20.28], [2.23, 7.46, 20.28], [2.53, 4.6, 21.08], [1.07, 9.89, 21.08], [0.96, 3.65, 21.34], [2.65, 8.95, 21.34], [6.26, 6.93, 21.41], [4.57, 1.64, 21.41], [4.66, 6.0, 21.67], [6.16, 0.7, 21.65], [5.82, 8.45, 22.41], [5.02, 3.15, 22.46], [7.2, 9.97, 22.83], [3.57, 4.72, 22.86], [7.16, 5.96, 22.89], [3.66, 0.65, 22.87], [2.28, 3.13, 23.2], [1.34, 8.43, 23.25], [1.09, 0.72, 23.95], [2.45, 5.99, 24.09], [2.67, 1.66, 24.32], [0.87, 6.98, 24.37], [4.56, 8.86, 24.43], [6.19, 3.61, 24.36], [6.15, 9.84, 24.62], [4.63, 4.62, 24.63], [4.96, 7.44, 25.58], [5.73, 2.14, 25.4], [7.13, 0.71, 25.57], [3.61, 5.96, 25.73], [7.15, 4.78, 25.88], [3.58, 10.02, 25.77], [1.24, 2.35, 26.0], [2.19, 7.61, 26.18], [2.62, 4.71, 27.07], [0.99, 10.27, 26.91], [0.96, 3.81, 27.15], [2.5, 9.19, 27.18], [1.04, 0.27, 48.74], [3.15, 1.43, 49.35], [4.34, 0.54, 47.33], [4.3, 8.56, 47.2], [0.73, 0.54, 45.16], [3.11, 1.5, 45.24], [4.31, 0.57, 43.2], [4.28, 8.58, 43.19], [0.7, 0.57, 41.17], [3.08, 1.53, 41.17], [4.31, 0.57, 39.15], [4.28, 8.58, 39.15], [0.7, 0.57, 37.13], [3.08, 1.53, 37.13], [4.31, 0.57, 35.11], [4.28, 8.58, 35.1], [0.69, 0.58, 33.08], [3.07, 1.51, 33.08], [4.25, 0.65, 30.97], [4.26, 8.63, 31.13], [0.88, 0.42, 29.34], [3.11, 1.5, 28.92], [3.45, 3.8, 48.74], [5.55, 4.96, 49.35], [6.75, 4.07, 47.33], [6.71, 1.5, 47.2], [3.14, 4.07, 45.16], [5.51, 5.03, 45.24], [6.72, 4.1, 43.2], [6.69, 1.53, 43.19], [3.11, 4.1, 41.17], [5.48, 5.05, 41.17], [6.72, 4.1, 39.15], [6.69, 1.53, 39.15], [3.11, 4.1, 37.13], [5.48, 5.05, 37.13], [6.72, 4.1, 35.11], [6.69, 1.53, 35.1], [3.14, 4.07, 33.11], [5.52, 5.05, 33.06], [6.78, 4.11, 31.03], [6.66, 1.54, 31.03], [3.49, 3.99, 29.17], [5.7, 5.05, 28.93], [5.85, 7.33, 48.74], [0.74, 8.48, 49.35], [1.94, 7.6, 47.33], [1.9, 5.03, 47.2], [5.54, 7.6, 45.16], [0.7, 8.56, 45.24], [1.91, 7.63, 43.2], [1.88, 5.05, 43.19], [5.52, 7.63, 41.17], [0.67, 8.58, 41.17], [1.91, 7.63, 39.15], [1.88, 5.05, 39.15], [5.52, 7.63, 37.13], [0.67, 8.58, 37.13], [1.91, 7.63, 35.11], [1.88, 5.05, 35.1], [5.54, 7.62, 33.14], [0.68, 8.59, 33.12], [1.98, 7.5, 31.2], [1.98, 4.97, 31.01], [5.74, 7.39, 29.59], [0.71, 8.47, 29.28]], "relaxed_positions_A": [[4.75, 9.12, 6.65], [6.07, 3.82, 6.65], [6.33, 9.99, 6.99], [4.5, 4.7, 6.99], [4.92, 7.53, 7.64], [5.9, 2.23, 7.64], [0.07, 0.66, 8.18], [3.53, 5.96, 8.18], [0.08, 4.67, 7.86], [3.53, 9.96, 7.86], [1.46, 2.1, 8.39], [2.14, 7.39, 8.4], [2.52, 4.59, 9.23], [1.08, 9.88, 9.23], [0.97, 3.57, 9.41], [2.63, 8.86, 9.41], [6.29, 6.94, 9.5], [4.53, 1.65, 9.5], [4.69, 6.04, 9.84], [6.14, 0.74, 9.84], [5.9, 8.44, 10.58], [4.93, 3.15, 10.57], [0.02, 9.98, 10.99], [3.59, 4.69, 10.99], [0.02, 5.95, 10.96], [3.59, 0.65, 10.96], [2.18, 3.14, 11.38], [1.42, 8.43, 11.38], [1.07, 0.7, 12.17], [2.53, 5.99, 12.17], [2.65, 1.64, 12.43], [0.96, 6.93, 12.43], [4.57, 8.95, 12.5], [6.26, 3.65, 12.5], [6.14, 9.89, 12.76], [4.68, 4.6, 12.76], [4.99, 7.46, 13.55], [5.84, 2.17, 13.55], [0.0, 0.6, 13.95], [3.61, 5.89, 13.95], [0.0, 4.64, 13.95], [3.61, 9.94, 13.95], [1.38, 2.17, 14.34], [2.23, 7.46, 14.34], [2.53, 4.6, 15.14], [1.07, 9.89, 15.14], [0.96, 3.65, 15.4], [2.65, 8.95, 15.4], [6.26, 6.93, 15.47], [4.57, 1.64, 15.47], [4.68, 5.99, 15.73], [6.14, 0.7, 15.73], [5.84, 8.42, 16.52], [4.99, 3.13, 16.52], [0.0, 9.99, 16.92], [3.61, 4.7, 16.92], [0.0, 5.94, 16.92], [3.61, 0.65, 16.92], [2.23, 3.13, 17.31], [1.38, 8.42, 17.31], [1.07, 0.7, 18.11], [2.53, 5.99, 18.11], [2.65, 1.64, 18.37], [0.96, 6.93, 18.37], [4.57, 8.95, 18.44], [6.26, 3.65, 18.44], [6.14, 9.89, 18.7], [4.68, 4.6, 18.7], [4.99, 7.46, 19.49], [5.84, 2.17, 19.49], [0.0, 0.6, 19.89], [3.61, 5.89, 19.89], [0.0, 4.64, 19.89], [3.61, 9.94, 19.89], [1.38, 2.17, 20.28], [2.23, 7.46, 20.28], [2.53, 4.6, 21.08], [1.07, 9.89, 21.08], [0.96, 3.65, 21.34], [2.65, 8.95, 21.34], [6.26, 6.93, 21.41], [4.57, 1.64, 21.41], [4.67, 6.0, 21.67], [6.15, 0.7, 21.66], [5.82, 8.44, 22.42], [5.01, 3.14, 22.47], [7.2, 9.96, 22.83], [3.58, 4.72, 22.86], [7.17, 5.96, 22.9], [3.66, 0.65, 22.88], [2.28, 3.12, 23.23], [1.34, 8.42, 23.26], [1.09, 0.73, 23.96], [2.45, 6.0, 24.09], [2.68, 1.64, 24.31], [0.87, 6.97, 24.35], [4.57, 8.85, 24.45], [6.18, 3.61, 24.36], [6.15, 9.83, 24.64], [4.63, 4.61, 24.63], [4.97, 7.45, 25.6], [5.74, 2.14, 25.39], [7.14, 0.71, 25.58], [3.61, 5.96, 25.74], [7.16, 4.77, 25.87], [3.61, 10.01, 25.8], [1.24, 2.34, 26.07], [2.2, 7.62, 26.2], [2.6, 4.72, 27.08], [1.02, 10.26, 26.92], [0.95, 3.83, 27.15], [2.53, 9.18, 27.18], [1.07, 0.26, 48.77], [3.18, 1.42, 49.38], [4.37, 0.53, 47.36], [4.33, 8.55, 47.23], [0.76, 0.53, 45.19], [3.14, 1.49, 45.27], [4.34, 0.56, 43.22], [4.31, 8.57, 43.22], [0.73, 0.56, 41.2], [3.11, 1.52, 41.2], [4.34, 0.56, 39.18], [4.31, 8.57, 39.18], [0.73, 0.56, 37.16], [3.11, 1.52, 37.15], [4.34, 0.56, 35.13], [4.31, 8.57, 35.13], [0.71, 0.58, 33.08], [3.1, 1.5, 33.11], [4.28, 0.63, 31.0], [4.26, 8.62, 31.16], [0.9, 0.41, 29.29], [3.15, 1.47, 28.94], [3.48, 3.79, 48.77], [5.58, 4.95, 49.38], [6.78, 4.06, 47.36], [6.74, 1.49, 47.23], [3.17, 4.06, 45.19], [5.54, 5.02, 45.27], [6.75, 4.09, 43.22], [6.72, 1.52, 43.22], [3.14, 4.09, 41.2], [5.51, 5.05, 41.2], [6.75, 4.09, 39.18], [6.72, 1.52, 39.18], [3.14, 4.09, 37.16], [5.51, 5.05, 37.15], [6.75, 4.09, 35.13], [6.72, 1.52, 35.13], [3.15, 4.07, 33.12], [5.54, 5.04, 33.09], [6.78, 4.12, 31.03], [6.69, 1.54, 31.04], [3.45, 3.97, 29.16], [5.66, 5.04, 28.95], [5.88, 7.32, 48.77], [0.77, 8.48, 49.38], [1.97, 7.59, 47.36], [1.93, 5.02, 47.23], [5.57, 7.59, 45.19], [0.73, 8.55, 45.27], [1.94, 7.62, 43.22], [1.91, 5.05, 43.22], [5.55, 7.62, 41.2], [0.7, 8.57, 41.2], [1.94, 7.62, 39.18], [1.91, 5.05, 39.18], [5.55, 7.62, 37.16], [0.7, 8.57, 37.15], [1.94, 7.62, 35.13], [1.91, 5.05, 35.13], [5.55, 7.62, 33.15], [0.69, 8.59, 33.16], [1.96, 7.5, 31.21], [1.98, 4.96, 31.04], [5.7, 7.4, 29.55], [0.68, 8.47, 29.31]], "largest_force_eV_per_A": 0.07}, "notes_on_the_results": {"warnings": ["MgTe₂O₅'s bare levels, and so the dipole, are those of its partly filled plane, and may be far from a real surface's. So may the line-up, where the crystals hardly bond."]}, "run_times": ["structure search with the learned potential PET-MAD and D3 (178 atoms): 509 s on 16 vCPUs (AMD EPYC).", "r²SCAN+rVV10 potentials and edges of a bulk crystal in our DFT code, 2 runs (2 to 32 atoms): 8 to 13 s each on 16 vCPUs (AMD EPYC, Intel Xeon).", "HSE06 band edges of a bulk crystal in our DFT code (32 atoms): 12 s on 60 vCPUs (AMD EPYC).", "HSE06 band edges of a bulk crystal in our DFT code (2 atoms): 7 s on 16 vCPUs (Intel Xeon).", "r²SCAN+rVV10 relaxation of a slab in our DFT code, 3 runs (66 to 178 atoms): 31 to 1,086 s each on 16 vCPUs (AMD EPYC, Intel Xeon).", "r²SCAN+rVV10 single point of a slab in our DFT code, 3 runs (66 to 178 atoms): 65 to 269 s each on 16 vCPUs (AMD EPYC, Intel Xeon)."]}